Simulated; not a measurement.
{"formula": "NaRuF6", "space_group": "R-3", "property": "altermagnetism and spin splitting", "method": {"name": "r²SCAN", "program": "dft", "known_error": "Its classing of a given order agreed with a second analysis for all 137 antiferromagnets in our tests, so it is as sure as the calculated order and structure."}, "notes": ["These values belong to the calculated collinear order, which may well not be the real one, and another order would have others.", "The remaining notes are on the crystal's structure and ground state.", "r²SCAN can choose the wrong magnetic order, or give one to a crystal that really has none."], "caution": "The crystal's structure or ground state is in some doubt; see the notes after the results.", "structure": {"cell": {"a": 5.233, "c": 14.731}, "sites": [["Na", "3a", 0, 0, 0], ["Ru", "3b", 0, 0, 0.5], ["F", "18f", -0.0119, 0.2843, 0.4264]], "relaxed_in": "r²SCAN", "starting_structure": "a guess, made by putting other elements into another crystal's structure, and relaxing or resizing it with learned potentials"}, "values": {"is_altermagnet": false, "largest_spin_moment_within_a_sphere_μB": 1.63}, "ground_state": {"method": "r²SCAN", "program": "dft", "energy_above_hull_meV_per_atom": 0, "magnetic_order": "antiferromagnetic"}, "notes_on_the_results": {"notes": ["In the calculated order, spins are opposed in 2/3 of the Ru–Ru pairs at 5.23 Å and in 2/3 at 5.77 Å. The real crystal's pattern can be another.", "It isn't an altermagnet, since a translation takes one spin's atoms to the other's, which makes the two spins' bands the same at every k-point. None of the orders that were searched is one.", "The remaining notes are on the crystal's structure and ground state.", "Without a U, the gap in r²SCAN of a compound with moments on an open d shell can be several times too narrow.", "The ground state leaves out spin–orbit coupling, which is strong on Ru, and can change or remove the moments, and with them the order and any gap."]}}